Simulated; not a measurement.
{"material": "Fdd2 Ag₂O₃(010) on F-43m AlP(100)", "family": "junctions of semiconductors and insulators", "design": {"substrate": "AlP", "film": "Ag2O3", "fit": 1}, "method": "One abrupt interface between two stoichiometric slabs in vacuum, at 0 K, with the film strained to the substrate. Indices are on the axes of each space group's standard setting. Each crystal was relaxed beforehand in r²SCAN+rVV10 in VASP. The learned potential PET-MAD ranked its faces and endings, and with D3 chose the arrangement, and but for magnetic metals and some other magnets set the film's thinning and inner displacements and each slab's far face, which DFT holds as they are. r²SCAN+rVV10 in our DFT code (PAW, 480 eV, dipole correction) relaxed up to 6 Å on each side of the interface, and the same atoms of each slab alone, for up to three pairs of endings. The values are those of the pair with the highest work of separation less the cost of its two cuts, which is the potential's less what the bare slabs gain in DFT. Band edges are those of the unstrained bulk crystals in HSE06, plus any spin–orbit shift from r²SCAN in VASP, lined up by the atoms' potentials in each slab's middle, and followed to the interface along any field there.", "check_against_measurements": {"summary": "The valence offsets were compared with published measurements on 103 pairs, whatever face was measured, and the conduction offsets on 40, many of them derived from measured gaps. They were 0.91 and 0.93 eV off (root mean square). Half of the valence offsets were within 0.38 eV, but 19 missed by over 1 eV, and the worst by 3.9 eV. Sorted afterwards, those with a face that is said to be made neutral by a partly filled plane, or with a warning of a field, did no better than predicting no change, and those with a gap of over 6 eV were about 1.2 eV off. The work and the dipole are unchecked. About a fifth of the library was added after this comparison: most of its magnets, ordered alloys and semimetals, every crystal of over 24 atoms, and those with Pr, Nd or a noble gas.", "properties": {"valence offset": {"bar": "missed, with a mean error in a change of 0.92 eV, against a bar of 0.35 and 1.76 for predicting no change", "least_change_taken_as_resolved": "0.95 eV"}, "conduction offset": {"bar": "missed, with a mean error in a change of 0.70 eV, against a bar of 0.35 and 1.42 for predicting no change", "least_change_taken_as_resolved": "0.95 eV"}}}, "known_limit": "Our DFT code often warns that a k-mesh, which is shifted off Γ, lacks the crystal's symmetry. For 107 bulk crystals with that warning, the HSE06 gaps were within 0.1 eV of VASP's. Its effect on the slabs is untested.", "warnings": ["Nothing tests how far the two crystals would react in time, or whether this interface could be grown. Other faces, endings or oxygen contents can give very different values."], "caution": "Some of these results are doubtful; see the notes after them.", "substrate": {"formula": "AlP", "space_group": "F-43m", "lattice_lengths_A": [5.464, 5.464, 5.464], "face": "(100)", "cells_in_the_ending": 2, "outer_planes_before_relaxing": "P, Al₂ at 1.4 Å, P₂ at 2.7 Å", "on_the_relaxed_bare_face": "each element's outermost atom lies at a depth of 0.0 Å for P and 1.7 Å for Al", "hse06_gap_eV": 2.27, "r2scan_rvv10_gap_without_spin_orbit_coupling_eV": 1.86, "spin_orbit_coupling_included": false, "bare_ionisation_energy_eV": 7.38, "bare_electron_affinity_eV": 5.11}, "film": {"formula": "Ag2O3", "space_group": "Fdd2", "lattice_lengths_A": [10.478, 12.9, 3.621], "face": "(010)", "cells_in_the_ending": 1, "outer_planes_before_relaxing": "O, Ag at 0.5 Å, O at 1.1 Å, Ag at 1.7 Å", "on_the_relaxed_bare_face": "each element's outermost atom lies at a depth of 0.0 Å for O and 0.5 Å for Ag", "note": "The lattice lengths are the unstrained crystal's, and the bare levels the strained film's.", "hse06_gap_eV": 1.7, "r2scan_rvv10_gap_without_spin_orbit_coupling_eV": 0.71, "spin_orbit_coupling_included": true, "bare_ionisation_energy_eV": 7.72, "bare_electron_affinity_eV": 6.02}, "fit": "3 cells of Ag₂O₃(010) on 4 of AlP(100), with [103] along [01-1], in 59.7 Å² and 161 atoms; the film is strained by +4.3% and +0.6% in the plane and −2.1% along its normal", "values": {"valence_offset_eV": -0.81, "conduction_offset_eV": -1.38, "work_of_separation_J_per_m2": 7.49, "shortest_distance_across_A": 1.55, "interface_dipole_eV": -0.47, "alignment": "staggered (type II), with the lower conduction edge in Ag₂O₃ and the higher valence edge in AlP"}, "standard_errors": {"valence_offset_eV": 0.07, "conduction_offset_eV": 0.07, "interface_dipole_eV": 0.07}, "definitions": {"valence_offset_eV": "The film's valence edge less the substrate's.", "conduction_offset_eV": "The film's conduction edge less the substrate's.", "work_of_separation_J_per_m2": "The energy to part the interface into two relaxed slabs, with the film still strained.", "shortest_distance_across_A": "The shortest distance between an atom of the substrate and one of the film.", "interface_dipole_eV": "How far joining raises the film's levels against the substrate's, from where a common vacuum level puts them.", "standard_errors": "Rough allowances for tied endings, a field in a slab, charge in r²SCAN's bands or a semimetal's gap on the k-mesh. They aren't statistical, and leave out the method's own error."}, "search": ["the learned potential PET-MAD, with D3's dispersion, relaxed 32 placings of 2 pairs of endings, and has a work of separation of 7.62 J/m² for this one", "AlP(100) is made neutral by a partly filled outer plane, and ends, before relaxing and in 2 cells of its face, in P, Al₂ at 1.4 Å, P₂ at 2.7 Å", "Ag₂O₃ ends, before relaxing and in one cell of its face, in O, Ag at 0.5 Å, O at 1.1 Å, Ag at 1.7 Å"], "other_endings": ["in the same DFT with AlP ending in Al, P₂ at 1.4 Å, Al₂ at 2.7 Å, which ranks 0.78 J/m² behind: valence offset −0.61 eV, conduction offset −1.17 eV, dipole +1.01 eV and work of separation 6.41 J/m², with a bare ionisation energy of 6.10 eV for AlP and O–P nearest across (its joined cell's furthest atom, of O, moved 2.33 Å; less sure, for a field in a slab, next to no gap in the joined cell, a rearranged joined cell, a rearranged bare slab and the start of a reaction or of mixing)"], "bonding": "shortest distance across 1.55 Å (O–P, the film's atom first); contacts within 1.17 times their covalent radii and 0.7 Å of both atoms' shortest: O–P 6.7 per nm² at 1.55–1.58 Å, O–Al 10.0 per nm² at 1.72–1.78 Å", "structure": {"cell_A": [[0.0, 7.727, 0.0], [-7.727, 0.0, 0.0], [0.0, 0.0, 56.0]], "symbols": "P Al Al P P Al Al P P Al Al P P Al Al P P Al Al P P Al Al P P Al Al P P Al Al P P Al Al P P Al Al P P Al Al P P Al Al P P Al Al P P Al Al P O Ag O Ag O O Ag O Ag O O Ag O Ag O O Ag O Ag O O Ag O Ag O O Ag O Ag O O Ag O Ag O O Ag O Ag O O Ag O Ag O O Ag O Ag O O Ag O Ag O O Ag O Ag O O Ag O Ag O O Ag O Ag O O Ag O Ag O O Ag O Ag O O Ag O Ag O O Ag O Ag O O Ag O Ag O O Ag O Ag O O Ag O Ag O", "substrate_atoms": 56, "positions_from_the_learned_potential_A": [[-1.93, 3.85, 7.46], [-7.23, 7.73, 9.15], [-0.5, 3.87, 9.16], [-0.0, 5.8, 10.43], [-7.72, 1.93, 10.42], [-1.93, 5.83, 11.81], [-1.93, 1.9, 11.8], [-1.93, 3.86, 13.14], [-5.8, 3.86, 13.18], [-3.86, 3.86, 14.52], [0.0, 3.86, 14.52], [0.0, 5.8, 15.89], [0.0, 1.93, 15.89], [-5.8, 1.93, 17.26], [-1.93, 1.93, 17.26], [-1.93, 3.86, 18.62], [-5.8, 3.86, 18.62], [-3.86, 3.86, 19.99], [0.0, 3.86, 19.99], [-0.02, 5.8, 21.36], [-7.69, 1.93, 21.34], [-2.0, 5.84, 22.71], [-1.92, 1.97, 22.69], [-2.03, 3.91, 24.04], [-5.86, 3.84, 24.04], [-7.51, 7.32, 25.2], [-0.08, 4.18, 25.32], [-0.17, 1.32, 26.79], [-5.79, 7.71, 7.46], [-3.37, 3.86, 9.15], [-4.36, 0.0, 9.16], [-3.87, 1.93, 10.43], [-3.86, 5.79, 10.42], [-5.79, 1.96, 11.81], [-5.79, 5.76, 11.8], [-5.79, 7.72, 13.14], [-1.93, 0.0, 13.18], [0.0, 0.0, 14.52], [-3.86, 0.0, 14.52], [-3.86, 1.93, 15.89], [-3.86, 5.8, 15.89], [-1.93, 5.8, 17.26], [-5.8, 5.8, 17.26], [-5.8, 0.0, 18.62], [-1.93, 0.0, 18.62], [0.0, 0.0, 19.99], [-3.86, 0.0, 19.99], [-3.87, 1.93, 21.34], [-3.88, 5.79, 21.29], [-5.78, 1.84, 22.78], [-5.76, 5.8, 22.72], [-5.51, 7.64, 24.11], [-1.83, 0.05, 24.03], [-3.96, 3.71, 25.44], [-3.06, 0.62, 25.98], [-3.89, 5.98, 26.72], [-4.05, 3.15, 48.54], [-2.17, 3.23, 48.04], [-5.35, 0.65, 47.81], [-5.1, 2.49, 47.02], [-2.51, 1.91, 46.46], [-6.31, 1.85, 45.46], [-1.24, 2.42, 44.98], [-3.99, 3.11, 44.39], [-3.28, 0.35, 43.8], [-0.16, 2.87, 43.34], [-2.73, 1.58, 42.27], [-0.7, 1.62, 41.83], [-6.54, 1.77, 41.23], [-3.79, 1.08, 40.63], [-3.73, 3.12, 40.19], [-5.02, 0.55, 39.11], [-2.51, 3.66, 38.67], [-2.68, 1.77, 38.07], [-4.56, 1.62, 37.47], [-1.44, 4.16, 37.03], [-4.02, 2.87, 35.95], [-1.98, 2.9, 35.52], [-5.25, 0.49, 34.92], [-5.08, 2.37, 34.31], [-2.45, 1.84, 33.88], [-6.31, 1.84, 32.79], [-1.23, 2.39, 32.36], [-4.02, 3.1, 31.65], [-3.37, 0.35, 31.1], [-0.16, 2.67, 30.62], [-3.0, 1.33, 29.39], [-0.35, 0.7, 29.87], [-7.06, 1.12, 28.08], [-4.91, 1.54, 28.44], [-3.93, 2.12, 26.14], [-6.63, 5.73, 48.54], [-4.74, 5.81, 48.04], [-0.2, 3.22, 47.81], [-7.68, 5.07, 47.02], [-5.08, 4.48, 46.46], [-1.16, 4.43, 45.46], [-3.82, 4.99, 44.98], [-6.56, 5.69, 44.39], [-5.86, 2.92, 43.8], [-2.73, 5.44, 43.34], [-5.31, 4.15, 42.27], [-3.27, 4.19, 41.83], [-1.39, 4.35, 41.23], [-6.36, 3.66, 40.63], [-6.31, 5.7, 40.19], [-7.6, 3.12, 39.11], [-5.08, 6.23, 38.67], [-5.26, 4.35, 38.07], [-7.14, 4.19, 37.47], [-4.02, 6.73, 37.03], [-6.59, 5.44, 35.95], [-4.56, 5.48, 35.52], [-0.1, 3.06, 34.92], [-7.65, 4.94, 34.31], [-5.02, 4.41, 33.88], [-1.16, 4.41, 32.79], [-3.81, 4.97, 32.33], [-6.52, 5.64, 31.6], [-5.92, 2.9, 31.12], [-2.73, 5.36, 30.61], [-5.63, 3.84, 29.35], [-2.77, 3.41, 29.69], [-0.15, 2.88, 26.54], [-0.12, 4.03, 28.66], [-0.08, 5.79, 25.96], [-1.47, 0.58, 48.54], [-7.32, 0.66, 48.04], [-2.78, 5.8, 47.81], [-2.52, 7.64, 47.02], [-7.66, 7.06, 46.46], [-3.73, 7.01, 45.46], [-6.39, 7.57, 44.98], [-1.41, 0.54, 44.39], [-0.71, 5.5, 43.8], [-5.31, 0.29, 43.34], [-0.15, 6.73, 42.27], [-5.85, 6.77, 41.83], [-3.97, 6.92, 41.23], [-1.21, 6.23, 40.63], [-1.16, 0.55, 40.19], [-2.45, 5.7, 39.11], [-7.66, 1.08, 38.67], [-0.11, 6.92, 38.07], [-1.99, 6.77, 37.47], [-6.6, 1.58, 37.03], [-1.44, 0.29, 35.95], [-7.13, 0.33, 35.52], [-2.68, 5.64, 34.92], [-2.5, 7.52, 34.31], [-7.6, 6.99, 33.88], [-3.73, 6.99, 32.79], [-6.34, 7.53, 32.35], [-1.43, 0.5, 31.63], [-0.78, 5.48, 31.15], [-5.32, 0.1, 30.57], [-0.38, 6.41, 29.42], [-5.49, 5.85, 29.74], [-5.06, 6.27, 27.69], [-1.97, 6.05, 28.05], [-1.65, 0.91, 27.09]], "relaxed_positions_A": [[-1.93, 3.85, 7.46], [-7.23, 7.73, 9.15], [-0.5, 3.87, 9.16], [-0.0, 5.8, 10.43], [-7.72, 1.93, 10.42], [-1.93, 5.83, 11.81], [-1.93, 1.9, 11.8], [-1.93, 3.86, 13.14], [-5.8, 3.86, 13.18], [-3.86, 3.86, 14.52], [0.0, 3.86, 14.52], [0.0, 5.8, 15.89], [0.0, 1.93, 15.89], [-5.8, 1.93, 17.26], [-1.93, 1.93, 17.26], [-1.93, 3.86, 18.62], [-5.8, 3.86, 18.62], [-3.86, 3.86, 19.99], [0.0, 3.86, 19.99], [-0.01, 5.81, 21.35], [-7.61, 1.91, 21.36], [-1.97, 5.89, 22.72], [-1.83, 1.98, 22.68], [-1.95, 3.93, 24.01], [-5.86, 3.8, 24.04], [-7.58, 7.27, 25.34], [-0.05, 4.15, 25.38], [-0.15, 1.32, 26.9], [-5.79, 7.71, 7.46], [-3.37, 3.86, 9.15], [-4.36, 0.0, 9.16], [-3.87, 1.93, 10.43], [-3.86, 5.79, 10.42], [-5.79, 1.96, 11.81], [-5.79, 5.76, 11.8], [-5.79, 7.72, 13.14], [-1.93, 0.0, 13.18], [0.0, 0.0, 14.52], [-3.86, 0.0, 14.52], [-3.86, 1.93, 15.89], [-3.86, 5.8, 15.89], [-1.93, 5.8, 17.26], [-5.8, 5.8, 17.26], [-5.8, 0.0, 18.62], [-1.93, 0.0, 18.62], [0.0, 0.0, 19.99], [-3.86, 0.0, 19.99], [-3.82, 1.92, 21.37], [-3.86, 5.8, 21.31], [-5.69, 1.79, 22.84], [-5.77, 5.72, 22.68], [-5.53, 7.47, 24.24], [-1.81, 0.1, 24.08], [-3.91, 3.91, 25.32], [-3.0, 0.89, 26.03], [-4.21, 6.52, 26.16], [-4.24, 3.18, 48.58], [-2.35, 3.26, 48.08], [-5.54, 0.67, 47.85], [-5.29, 2.52, 47.06], [-2.69, 1.93, 46.51], [-6.49, 1.88, 45.5], [-1.43, 2.45, 45.02], [-4.17, 3.14, 44.43], [-3.47, 0.38, 43.84], [-0.34, 2.9, 43.38], [-2.92, 1.61, 42.31], [-0.88, 1.64, 41.87], [-6.73, 1.8, 41.27], [-3.98, 1.11, 40.67], [-3.92, 3.15, 40.23], [-5.21, 0.58, 39.15], [-2.69, 3.69, 38.71], [-2.87, 1.8, 38.11], [-4.75, 1.65, 37.51], [-1.63, 4.18, 37.07], [-4.2, 2.89, 36.0], [-2.17, 2.93, 35.56], [-5.44, 0.51, 34.96], [-5.26, 2.4, 34.35], [-2.63, 1.86, 33.92], [-6.5, 1.86, 32.83], [-1.4, 2.42, 32.39], [-4.21, 3.11, 31.73], [-3.55, 0.37, 31.18], [-0.33, 2.68, 30.62], [-3.13, 1.23, 29.42], [-0.53, 0.7, 29.91], [-7.1, 1.12, 28.23], [-4.98, 1.81, 28.4], [-3.85, 2.4, 26.18], [-6.81, 5.75, 48.58], [-4.93, 5.84, 48.08], [-0.39, 3.25, 47.85], [-7.86, 5.1, 47.06], [-5.27, 4.51, 46.51], [-1.34, 4.46, 45.5], [-4.0, 5.02, 45.02], [-6.75, 5.72, 44.43], [-6.05, 2.95, 43.84], [-2.92, 5.47, 43.38], [-5.49, 4.18, 42.31], [-3.46, 4.22, 41.87], [-1.58, 4.38, 41.27], [-6.55, 3.69, 40.67], [-6.5, 5.73, 40.23], [-7.78, 3.15, 39.15], [-5.27, 6.26, 38.71], [-5.44, 4.37, 38.11], [-7.32, 4.22, 37.51], [-4.21, 6.76, 37.07], [-6.78, 5.47, 36.0], [-4.74, 5.51, 35.56], [-0.29, 3.09, 34.96], [-7.84, 4.97, 34.35], [-5.21, 4.44, 33.92], [-1.34, 4.44, 32.83], [-4.02, 4.98, 32.36], [-6.77, 5.73, 31.6], [-6.1, 2.91, 31.15], [-2.93, 5.31, 30.65], [-5.76, 3.8, 29.37], [-2.86, 3.33, 29.74], [-0.06, 2.86, 26.6], [-0.2, 4.3, 28.62], [-0.06, 5.72, 26.08], [-1.66, 0.6, 48.58], [-7.5, 0.69, 48.08], [-2.97, 5.82, 47.85], [-2.71, 7.67, 47.06], [-7.84, 7.08, 46.51], [-3.92, 7.03, 45.5], [-6.58, 7.6, 45.02], [-1.6, 0.57, 44.43], [-0.9, 5.53, 43.84], [-5.49, 0.32, 43.38], [-0.34, 6.76, 42.31], [-6.03, 6.8, 41.87], [-4.15, 6.95, 41.27], [-1.4, 6.26, 40.67], [-1.34, 0.58, 40.23], [-2.63, 5.73, 39.15], [-7.84, 1.11, 38.71], [-0.29, 6.95, 38.11], [-2.17, 6.8, 37.51], [-6.78, 1.61, 37.07], [-1.63, 0.32, 36.0], [-7.32, 0.36, 35.56], [-2.86, 5.66, 34.96], [-2.69, 7.55, 34.35], [-7.78, 7.02, 33.92], [-3.92, 7.01, 32.83], [-6.54, 7.56, 32.38], [-1.6, 0.53, 31.68], [-0.99, 5.52, 31.19], [-5.47, 0.16, 30.66], [-0.77, 6.43, 29.4], [-5.6, 5.9, 29.69], [-5.02, 6.46, 27.49], [-2.88, 6.55, 28.58], [-1.65, 1.01, 27.18]], "largest_force_eV_per_A": 0.039}, "notes_on_the_results": {"warnings": ["The slab of AlP carries a field, by which its levels are put 0.45 eV higher at the interface than in its middle. The values are less sure for that.", "Alone, the slab of AlP has states deep in its gap, as a face that isn't fully reconstructed does. Its bare levels, the dipole and the work may therefore be far from a real surface's, and so may the line-up where the crystals hardly bond.", "The slab of Ag₂O₃ carries a field, by which its levels are put 0.19 eV lower at the interface than in its middle. The values are less sure for that.", "The joined cell has next to no gap in r²SCAN, so the offsets depend on how the states there are filled.", "The joined cell has rearranged, moving an atom of Al in AlP by 1.4 Å and an atom of O in Ag₂O₃ by 3.0 Å, and another search could end elsewhere.", "The crystals have begun to react or mix, and the values include that. These atoms have lost at least half of their shortest bonds to their own crystal, and are bonded to the other: 2 O of Ag₂O₃ (from Ag to Al) and 2 O of Ag₂O₃ (from Ag to P)."]}, "run_times": ["structure search with the learned potential PET-MAD and D3 (161 atoms): 479 s on 16 vCPUs (AMD EPYC).", "r²SCAN+rVV10 potentials and edges of a bulk crystal in our DFT code, 2 runs (2 to 10 atoms): 10 to 12 s each on 16 vCPUs (AMD EPYC, Intel Xeon).", "HSE06 band edges of a bulk crystal in our DFT code, 2 runs (2 to 10 atoms): 4 to 29 s each on 16 vCPUs (AMD EPYC, Intel Xeon).", "r²SCAN+rVV10 relaxation of a slab in our DFT code, 5 runs (56 to 161 atoms): 24 to 521 s each on 16 vCPUs (AMD EPYC).", "r²SCAN+rVV10 single point of a slab in our DFT code, 5 runs (56 to 161 atoms): 18 to 400 s each on 16 vCPUs (AMD EPYC, Intel Xeon)."]}